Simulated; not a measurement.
{"material": "Cmcm La₃TaO₇(100) on I4/mmm BaO₂(001)", "family": "junctions of semiconductors and insulators", "design": {"substrate": "BaO2", "film": "La3TaO7", "fit": 1}, "method": "One abrupt interface between two stoichiometric slabs in vacuum, at 0 K, with the film strained to the substrate. Indices are on the axes of each space group's standard setting. Each crystal was relaxed beforehand in r²SCAN+rVV10 in VASP. The learned potential PET-MAD ranked its faces and endings, and with D3 chose the arrangement, and but for magnetic metals and some other magnets set the film's thinning and inner displacements and each slab's far face, which DFT holds as they are. r²SCAN+rVV10 in our DFT code (PAW, 480 eV, dipole correction) relaxed up to 6 Å on each side of the interface, and the same atoms of each slab alone, for up to three pairs of endings. The values are those of the pair with the highest work of separation less the cost of its two cuts, which is the potential's less what the bare slabs gain in DFT. Band edges are those of the unstrained bulk crystals in HSE06, plus any spin–orbit shift from r²SCAN in VASP, lined up by the atoms' potentials in each slab's middle, and followed to the interface along any field there.", "check_against_measurements": {"summary": "The valence offsets were compared with published measurements on 103 pairs, whatever face was measured, and the conduction offsets on 40, many of them derived from measured gaps. They were 0.91 and 0.93 eV off (root mean square). Half of the valence offsets were within 0.38 eV, but 19 missed by over 1 eV, and the worst by 3.9 eV. Sorted afterwards, those with a face that is said to be made neutral by a partly filled plane, or with a warning of a field, did no better than predicting no change, and those with a gap of over 6 eV were about 1.2 eV off. The work and the dipole are unchecked. About a fifth of the library was added after this comparison: most of its magnets, ordered alloys and semimetals, every crystal of over 24 atoms, and those with Pr, Nd or a noble gas.", "properties": {"valence offset": {"bar": "missed, with a mean error in a change of 0.92 eV, against a bar of 0.35 and 1.76 for predicting no change", "least_change_taken_as_resolved": "0.95 eV"}, "conduction offset": {"bar": "missed, with a mean error in a change of 0.70 eV, against a bar of 0.35 and 1.42 for predicting no change", "least_change_taken_as_resolved": "0.95 eV"}}}, "known_limit": "Our DFT code often warns that a k-mesh, which is shifted off Γ, lacks the crystal's symmetry. For 107 bulk crystals with that warning, the HSE06 gaps were within 0.1 eV of VASP's. Its effect on the slabs is untested.", "warnings": ["Nothing tests how far the two crystals would react in time, or whether this interface could be grown. Other faces, endings or oxygen contents can give very different values."], "substrate": {"formula": "BaO2", "space_group": "I4/mmm", "lattice_lengths_A": [3.79, 3.79, 6.813], "face": "(001)", "cells_in_the_ending": 1, "outer_planes_before_relaxing": "O, Ba at 0.7 Å, O at 1.5 Å", "on_the_relaxed_bare_face": "each element's outermost atom lies at a depth of 0.0 Å for O and 0.8 Å for Ba", "hse06_gap_eV": 3.86, "r2scan_rvv10_gap_without_spin_orbit_coupling_eV": 2.68, "spin_orbit_coupling_included": true, "bare_ionisation_energy_eV": 5.54, "bare_electron_affinity_eV": 1.68}, "film": {"formula": "La3TaO7", "space_group": "Cmcm", "lattice_lengths_A": [11.17, 7.529, 7.749], "face": "(100)", "cells_in_the_ending": 1, "outer_planes_before_relaxing": "La₂, O₆ at 1.1 Å, La₂Ta₂O₂ at 2.5 Å", "on_the_relaxed_bare_face": "each element's outermost atom lies at a depth of 0.0 Å for La, 0.5 Å for O and 2.4 Å for Ta", "note": "The lattice lengths are the unstrained crystal's, and the bare levels the strained film's.", "hse06_gap_eV": 4.93, "r2scan_rvv10_gap_without_spin_orbit_coupling_eV": 3.94, "spin_orbit_coupling_included": true, "bare_ionisation_energy_eV": 3.88, "bare_electron_affinity_eV": -1.05}, "fit": "1 cell of La₃TaO₇(100) on 4 of BaO₂(001), with [001] along [100], in 57.5 Å² and 160 atoms; the film is strained by +0.7% and −2.2% in the plane and +0.7% along its normal", "values": {"valence_offset_eV": 0.23, "conduction_offset_eV": 1.3, "work_of_separation_J_per_m2": 0.64, "shortest_distance_across_A": 2.42, "interface_dipole_eV": -1.43, "alignment": "staggered (type II), with the lower conduction edge in BaO₂ and the higher valence edge in La₃TaO₇"}, "standard_errors": {}, "definitions": {"valence_offset_eV": "The film's valence edge less the substrate's.", "conduction_offset_eV": "The film's conduction edge less the substrate's.", "work_of_separation_J_per_m2": "The energy to part the interface into two relaxed slabs, with the film still strained.", "shortest_distance_across_A": "The shortest distance between an atom of the substrate and one of the film.", "interface_dipole_eV": "How far joining raises the film's levels against the substrate's, from where a common vacuum level puts them."}, "search": ["the learned potential PET-MAD, with D3's dispersion, relaxed 32 placings, and has a work of separation of 0.75 J/m² for this one", "BaO₂ ends, before relaxing and in one cell of its face, in O, Ba at 0.7 Å, O at 1.5 Å", "La₃TaO₇ ends, before relaxing and in one cell of its face, in La₂, O₆ at 1.1 Å, La₂Ta₂O₂ at 2.5 Å"], "other_endings": [], "bonding": "shortest distance across 2.42 Å (La–O, the film's atom first); contacts within 1.17 times their covalent radii and 0.7 Å of both atoms' shortest: La–O 3.5 per nm² at 2.42–2.43 Å, O–Ba 3.5 per nm² at 2.80–2.82 Å", "structure": {"cell_A": [[7.581, 0.0, 0.0], [0.0, 7.581, 0.0], [0.0, 0.0, 56.0]], "symbols": "O Ba O O Ba O O Ba O O Ba O O Ba O O Ba O O Ba O O Ba O O Ba O O Ba O O Ba O O Ba O O Ba O O Ba O O Ba O O Ba O O Ba O O Ba O O Ba O O Ba O O Ba O O Ba O O Ba O O Ba O La La O O O O O O La La Ta Ta O O O O O O O O La La La La O O O O O O La La Ta Ta O O O O O O O O La La La La O O O O O O La La Ta Ta O O O O O O O O La La La La O O O O O O La La Ta Ta O O O O O O O O La La", "substrate_atoms": 72, "positions_from_the_learned_potential_A": [[3.79, 3.78, 6.82], [1.89, 1.88, 7.58], [7.57, 7.57, 8.31], [1.89, 1.9, 10.21], [7.58, 7.57, 10.96], [1.9, 1.9, 11.69], [3.79, 3.79, 13.61], [1.9, 1.9, 14.35], [0.0, 0.0, 15.1], [1.9, 1.9, 17.02], [0.0, 0.0, 17.76], [1.9, 1.9, 18.51], [3.79, 3.79, 20.42], [1.9, 1.87, 21.13], [0.0, 7.58, 21.92], [1.89, 1.88, 23.82], [0.02, 7.58, 24.65], [1.89, 1.99, 25.33], [3.79, 7.57, 6.82], [1.89, 5.67, 7.58], [7.57, 3.78, 8.31], [1.89, 5.69, 10.21], [7.58, 3.78, 10.96], [1.9, 5.69, 11.69], [3.79, 7.58, 13.61], [1.9, 5.69, 14.35], [0.0, 3.79, 15.1], [1.9, 5.69, 17.02], [0.0, 3.79, 17.76], [1.9, 5.69, 18.51], [3.79, 7.58, 20.42], [1.9, 5.7, 21.09], [0.0, 3.79, 21.9], [1.91, 5.73, 23.9], [0.0, 3.8, 24.38], [1.92, 5.58, 25.38], [7.58, 3.78, 6.82], [5.68, 1.88, 7.58], [3.78, 7.57, 8.31], [5.68, 1.9, 10.21], [3.79, 7.57, 10.96], [5.69, 1.9, 11.69], [7.58, 3.79, 13.61], [5.69, 1.9, 14.35], [3.79, 0.0, 15.1], [5.69, 1.9, 17.02], [3.79, 0.0, 17.76], [5.69, 1.9, 18.51], [7.58, 3.79, 20.42], [5.69, 1.87, 21.1], [3.79, 0.0, 21.92], [5.7, 1.86, 23.9], [3.81, 7.58, 24.65], [5.71, 2.01, 25.38], [7.58, 7.57, 6.82], [5.68, 5.67, 7.58], [3.78, 3.78, 8.31], [5.68, 5.69, 10.21], [3.79, 3.78, 10.96], [5.69, 5.69, 11.69], [7.58, 7.58, 13.61], [5.69, 5.69, 14.35], [3.79, 3.79, 15.1], [5.69, 5.69, 17.02], [3.79, 3.79, 17.76], [5.69, 5.69, 18.51], [7.58, 7.58, 20.42], [5.68, 5.7, 21.13], [3.79, 3.79, 21.9], [5.68, 5.72, 23.83], [3.79, 3.78, 24.37], [5.68, 5.6, 25.33], [5.45, 6.31, 49.17], [1.66, 1.25, 49.18], [5.44, 4.28, 48.58], [1.65, 3.27, 48.58], [3.35, 6.24, 48.27], [7.55, 6.22, 48.26], [3.76, 1.34, 48.27], [7.14, 1.32, 48.28], [7.34, 3.78, 47.18], [3.55, 3.78, 47.18], [7.35, 7.57, 46.81], [3.56, 0.0, 46.81], [1.66, 0.55, 46.84], [5.45, 7.03, 46.82], [3.86, 1.4, 45.48], [7.04, 1.39, 45.48], [3.24, 6.21, 45.46], [0.07, 6.2, 45.46], [1.65, 3.61, 45.6], [5.45, 3.97, 45.6], [1.66, 1.58, 44.38], [5.45, 5.99, 44.38], [5.45, 2.29, 43.88], [1.66, 5.29, 43.89], [5.45, 0.21, 42.8], [1.65, 7.37, 42.8], [3.26, 2.41, 42.74], [0.06, 2.4, 42.73], [3.85, 5.18, 42.73], [7.05, 5.18, 42.73], [7.34, 7.58, 41.33], [3.55, 7.58, 41.33], [7.34, 3.79, 41.33], [3.55, 3.79, 41.33], [1.66, 4.33, 41.33], [5.45, 3.23, 41.33], [3.84, 5.18, 39.93], [7.04, 5.18, 39.93], [3.26, 2.41, 39.93], [0.06, 2.4, 39.93], [1.65, 7.37, 39.86], [5.45, 0.21, 39.86], [1.66, 5.29, 38.78], [5.45, 2.29, 38.78], [5.45, 6.08, 38.26], [1.66, 1.5, 38.26], [5.45, 4.0, 37.17], [1.65, 3.58, 37.17], [3.26, 6.2, 37.11], [0.06, 6.19, 37.1], [3.85, 1.39, 37.1], [7.05, 1.39, 37.1], [7.34, 3.79, 35.7], [3.55, 3.79, 35.71], [7.34, 7.58, 35.71], [3.55, 7.58, 35.7], [1.66, 0.54, 35.71], [5.45, 7.02, 35.7], [3.84, 1.39, 34.31], [7.04, 1.39, 34.31], [3.26, 6.2, 34.3], [0.06, 6.19, 34.3], [1.65, 3.58, 34.24], [5.45, 4.0, 34.24], [1.66, 1.5, 33.15], [5.45, 6.08, 33.15], [5.4, 2.21, 32.63], [1.62, 5.36, 32.63], [5.35, 0.17, 31.43], [1.56, 7.4, 31.43], [3.22, 2.26, 31.36], [0.1, 2.75, 31.91], [3.89, 4.83, 31.91], [7.01, 5.31, 31.36], [7.12, 7.23, 29.78], [3.33, 0.34, 29.78], [7.47, 3.68, 30.25], [3.67, 3.89, 30.25], [1.72, 4.33, 30.24], [5.51, 3.25, 30.25], [3.82, 5.46, 29.14], [7.24, 4.77, 28.57], [3.46, 2.8, 28.57], [0.03, 2.11, 29.15], [1.55, 7.06, 28.39], [5.34, 0.52, 28.4], [1.88, 5.03, 27.82], [5.67, 2.54, 27.83]], "relaxed_positions_A": [[3.79, 3.78, 6.82], [1.89, 1.88, 7.58], [7.57, 7.57, 8.31], [1.89, 1.9, 10.21], [7.58, 7.57, 10.96], [1.9, 1.9, 11.69], [3.79, 3.79, 13.61], [1.9, 1.9, 14.35], [0.0, 0.0, 15.1], [1.9, 1.9, 17.02], [0.0, 0.0, 17.76], [1.9, 1.9, 18.51], [3.79, 3.79, 20.42], [1.91, 1.84, 21.21], [0.01, 7.58, 21.91], [1.95, 1.84, 23.97], [0.18, 7.66, 25.2], [2.03, 2.09, 25.44], [3.79, 7.57, 6.82], [1.89, 5.67, 7.58], [7.57, 3.78, 8.31], [1.89, 5.69, 10.21], [7.58, 3.78, 10.96], [1.9, 5.69, 11.69], [3.79, 7.58, 13.61], [1.9, 5.69, 14.35], [0.0, 3.79, 15.1], [1.9, 5.69, 17.02], [0.0, 3.79, 17.76], [1.9, 5.69, 18.51], [3.79, 7.58, 20.42], [1.9, 5.73, 21.16], [0.02, 3.79, 21.89], [1.96, 5.81, 23.96], [0.03, 3.79, 24.35], [1.95, 5.49, 25.39], [7.58, 3.78, 6.82], [5.68, 1.88, 7.58], [3.78, 7.57, 8.31], [5.68, 1.9, 10.21], [3.79, 7.57, 10.96], [5.69, 1.9, 11.69], [7.58, 3.79, 13.61], [5.69, 1.9, 14.35], [3.79, 0.0, 15.1], [5.69, 1.9, 17.02], [3.79, 0.0, 17.76], [5.69, 1.9, 18.51], [7.58, 3.79, 20.42], [5.7, 1.85, 21.16], [3.8, -0.0, 21.91], [5.75, 1.77, 23.95], [3.97, 7.51, 25.19], [5.74, 2.09, 25.39], [7.58, 7.57, 6.82], [5.68, 5.67, 7.58], [3.78, 3.78, 8.31], [5.68, 5.69, 10.21], [3.79, 3.78, 10.96], [5.69, 5.69, 11.69], [7.58, 7.58, 13.61], [5.69, 5.69, 14.35], [3.79, 3.79, 15.1], [5.69, 5.69, 17.02], [3.79, 3.79, 17.76], [5.69, 5.69, 18.51], [7.58, 7.58, 20.42], [5.7, 5.74, 21.21], [3.81, 3.79, 21.89], [5.74, 5.74, 23.96], [3.82, 3.8, 24.35], [5.82, 5.49, 25.44], [4.8, 6.31, 48.92], [1.0, 1.25, 48.94], [4.79, 4.28, 48.33], [1.0, 3.27, 48.33], [2.7, 6.24, 48.02], [6.89, 6.22, 48.01], [3.1, 1.34, 48.03], [6.48, 1.32, 48.04], [6.69, 3.78, 46.93], [2.89, 3.78, 46.94], [6.69, 7.57, 46.57], [2.9, 0.0, 46.56], [1.0, 0.55, 46.6], [4.79, 7.03, 46.58], [3.2, 1.4, 45.24], [6.39, 1.39, 45.23], [2.59, 6.21, 45.22], [-0.58, 6.19, 45.22], [1.0, 3.61, 45.36], [4.79, 3.97, 45.36], [1.0, 1.58, 44.14], [4.79, 5.99, 44.13], [4.79, 2.29, 43.64], [1.0, 5.29, 43.64], [4.79, 0.21, 42.56], [1.0, 7.37, 42.56], [2.61, 2.4, 42.49], [-0.6, 2.4, 42.49], [3.19, 5.17, 42.49], [6.39, 5.18, 42.49], [6.68, 7.57, 41.09], [2.89, 7.58, 41.09], [6.69, 3.78, 41.09], [2.9, 3.79, 41.09], [1.0, 4.33, 41.09], [4.79, 3.23, 41.09], [3.19, 5.18, 39.69], [6.39, 5.17, 39.69], [2.61, 2.4, 39.69], [-0.59, 2.4, 39.69], [1.0, 7.36, 39.62], [4.79, 0.21, 39.62], [1.0, 5.29, 38.53], [4.8, 2.29, 38.54], [4.79, 6.08, 38.01], [1.0, 1.5, 38.02], [4.79, 4.0, 36.93], [1.0, 3.57, 36.93], [2.61, 6.19, 36.87], [-0.6, 6.19, 36.86], [3.19, 1.38, 36.86], [6.39, 1.39, 36.86], [6.68, 3.78, 35.46], [2.89, 3.79, 35.46], [6.69, 7.58, 35.46], [2.9, 7.58, 35.46], [1.0, 0.54, 35.46], [4.79, 7.02, 35.46], [3.19, 1.39, 34.06], [6.39, 1.38, 34.06], [2.61, 6.19, 34.06], [-0.59, 6.19, 34.06], [1.0, 3.57, 33.99], [4.79, 4.0, 33.99], [1.0, 1.5, 32.91], [4.8, 6.08, 32.91], [4.75, 2.19, 32.42], [0.96, 5.39, 32.42], [4.69, 0.17, 31.06], [0.9, 7.4, 31.06], [2.56, 2.25, 31.11], [-0.56, 2.74, 31.7], [3.23, 4.83, 31.7], [6.35, 5.32, 31.11], [6.43, 7.22, 29.47], [2.64, 0.35, 29.47], [6.8, 3.69, 30.07], [3.01, 3.88, 30.07], [1.06, 4.32, 30.04], [4.85, 3.25, 30.04], [3.14, 5.48, 28.93], [6.58, 4.73, 28.34], [2.79, 2.85, 28.34], [-0.65, 2.09, 28.92], [0.87, 7.09, 27.86], [4.66, 0.48, 27.86], [1.26, 4.91, 27.64], [5.05, 2.66, 27.64]], "largest_force_eV_per_A": 0.029}, "run_times": ["structure search with the learned potential PET-MAD and D3 (160 atoms): 391 s on 16 vCPUs (AMD EPYC).", "r²SCAN+rVV10 potentials and edges of a bulk crystal in our DFT code, 2 runs (3 to 22 atoms): 4 to 7 s each on 16 vCPUs (AMD EPYC, Intel Xeon).", "HSE06 band edges of a bulk crystal in our DFT code (3 atoms): 8 s on 16 vCPUs (AMD EPYC).", "HSE06 band edges of a bulk crystal in our DFT code (22 atoms): 7 s on 60 vCPUs (AMD EPYC).", "r²SCAN+rVV10 relaxation of a slab in our DFT code (160 atoms): 2,412 s on 16 vCPUs (Intel Xeon).", "r²SCAN+rVV10 relaxation of a slab in our DFT code, 3 runs (72 to 160 atoms): 22 to 172 s each on 16 vCPUs (AMD EPYC, Intel Xeon).", "r²SCAN+rVV10 single point of a slab in our DFT code, 3 runs (72 to 160 atoms): 60 to 220 s each on 16 vCPUs (AMD EPYC, Intel Xeon)."]}